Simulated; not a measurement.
{"material": "F-43m ScNiBi(110) on P2₁/c As₂Se₃(010)", "family": "junctions of semiconductors and insulators", "design": {"substrate": "As2Se3", "film": "ScNiBi", "fit": 1}, "method": "One abrupt interface between two stoichiometric slabs in vacuum, at 0 K, with the film strained to the substrate. Indices are on the axes of each space group's standard setting. Each crystal was relaxed beforehand in r²SCAN+rVV10 in VASP. The learned potential PET-MAD ranked its faces and endings, and with D3 chose the arrangement, and but for magnetic metals and some other magnets set the film's thinning and inner displacements and each slab's far face, which DFT holds as they are. r²SCAN+rVV10 in our DFT code (PAW, 480 eV, dipole correction) relaxed up to 6 Å on each side of the interface, and the same atoms of each slab alone, for up to three pairs of endings. The values are those of the pair with the highest work of separation less the cost of its two cuts, which is the potential's less what the bare slabs gain in DFT. Band edges are those of the unstrained bulk crystals in HSE06, plus any spin–orbit shift from r²SCAN in VASP, lined up by the atoms' potentials in each slab's middle, and followed to the interface along any field there.", "check_against_measurements": {"summary": "The valence offsets were compared with published measurements on 103 pairs, whatever face was measured, and the conduction offsets on 40, many of them derived from measured gaps. They were 0.91 and 0.93 eV off (root mean square). Half of the valence offsets were within 0.38 eV, but 19 missed by over 1 eV, and the worst by 3.9 eV. Sorted afterwards, those with a face that is said to be made neutral by a partly filled plane, or with a warning of a field, did no better than predicting no change, and those with a gap of over 6 eV were about 1.2 eV off. The work and the dipole are unchecked. About a fifth of the library was added after this comparison: most of its magnets, ordered alloys and semimetals, every crystal of over 24 atoms, and those with Pr, Nd or a noble gas.", "properties": {"valence offset": {"bar": "missed, with a mean error in a change of 0.92 eV, against a bar of 0.35 and 1.76 for predicting no change", "least_change_taken_as_resolved": "0.95 eV"}, "conduction offset": {"bar": "missed, with a mean error in a change of 0.70 eV, against a bar of 0.35 and 1.42 for predicting no change", "least_change_taken_as_resolved": "0.95 eV"}}}, "known_limit": "Our DFT code often warns that a k-mesh, which is shifted off Γ, lacks the crystal's symmetry. For 107 bulk crystals with that warning, the HSE06 gaps were within 0.1 eV of VASP's. Its effect on the slabs is untested.", "warnings": ["Spin–orbit coupling may close or invert ScNiBi's gap, which these edges don't allow for, so they may be out by a few tenths of an eV.", "Nothing tests how far the two crystals would react in time, or whether this interface could be grown. Other faces, endings or oxygen contents can give very different values."], "caution": "Some of these results are doubtful; see the notes after them.", "substrate": {"formula": "As2Se3", "space_group": "P2_1/c", "lattice_lengths_A": [4.306, 9.982, 12.828], "face": "(010)", "cells_in_the_ending": 1, "outer_planes_before_relaxing": "Se₂, As₂Se at 1.0 Å, As₂Se at 2.2 Å, Se₂ at 3.0 Å", "on_the_relaxed_bare_face": "each element's outermost atom lies at a depth of 0.0 Å for Se and 0.8 Å for As", "hse06_gap_eV": 1.96, "r2scan_rvv10_gap_without_spin_orbit_coupling_eV": 1.47, "spin_orbit_coupling_included": true, "bare_ionisation_energy_eV": 5.66, "bare_electron_affinity_eV": 3.7}, "film": {"formula": "ScNiBi", "space_group": "F-43m", "lattice_lengths_A": [6.195, 6.195, 6.195], "face": "(110)", "cells_in_the_ending": 1, "outer_planes_before_relaxing": "ScNiBi, ScNiBi at 2.2 Å", "on_the_relaxed_bare_face": "each element's outermost atom lies at a depth of 0.0 Å for Bi, 0.4 Å for Sc and 0.4 Å for Ni", "note": "The lattice lengths are the unstrained crystal's, and the bare levels the strained film's.", "hse06_gap_eV": 0.2, "r2scan_rvv10_gap_without_spin_orbit_coupling_eV": 0.26, "spin_orbit_coupling_included": true, "bare_ionisation_energy_eV": 3.83, "bare_electron_affinity_eV": 3.62}, "fit": "2 cells of ScNiBi(110) on 1 of As₂Se₃(010), with [1-10] along [100], in 52.2 Å² and 116 atoms; the film is strained by −1.4% and −2.4% in the plane and +1.6% along its normal", "values": {"valence_offset_eV": 1.26, "conduction_offset_eV": -0.5, "work_of_separation_J_per_m2": 1.2, "shortest_distance_across_A": 2.35, "interface_dipole_eV": -0.57, "alignment": "straddling (type I), with the lower conduction edge in ScNiBi and the higher valence edge in ScNiBi"}, "standard_errors": {}, "definitions": {"valence_offset_eV": "The film's valence edge less the substrate's.", "conduction_offset_eV": "The film's conduction edge less the substrate's.", "work_of_separation_J_per_m2": "The energy to part the interface into two relaxed slabs, with the film still strained.", "shortest_distance_across_A": "The shortest distance between an atom of the substrate and one of the film.", "interface_dipole_eV": "How far joining raises the film's levels against the substrate's, from where a common vacuum level puts them."}, "search": ["the learned potential PET-MAD, with D3's dispersion, relaxed 32 placings, and has a work of separation of 1.30 J/m² for this one", "As₂Se₃ ends, before relaxing and in one cell of its face, in Se₂, As₂Se at 1.0 Å, As₂Se at 2.2 Å, Se₂ at 3.0 Å", "ScNiBi ends, before relaxing and in one cell of its face, in ScNiBi, ScNiBi at 2.2 Å"], "other_endings": [], "bonding": "shortest distance across 2.35 Å (Ni–Se, the film's atom first); contacts within 1.17 times their covalent radii and 0.7 Å of both atoms' shortest: Ni–Se 3.8 per nm² at 2.35–2.40 Å, Sc–Se 7.7 per nm² at 2.65–2.74 Å", "structure": {"cell_A": [[4.306, 0.0, 0.0], [-0.109, 12.122, 0.0], [0.0, 0.0, 61.44]], "symbols": "Se Se As As Se Se As As Se Se Se Se As As Se Se As As Se Se Se Se As As Se Se As As Se Se Se Se As As Se Se As As Se Se Se Se As As Se Se As As Se Se Sc Ni Bi Sc Ni Bi Sc Ni Bi Sc Ni Bi Sc Ni Bi Sc Ni Bi Sc Ni Bi Sc Ni Bi Sc Ni Bi Sc Ni Bi Sc Ni Bi Sc Ni Bi Sc Ni Bi Sc Ni Bi Sc Ni Bi Sc Ni Bi Sc Ni Bi Sc Ni Bi Sc Ni Bi Sc Ni Bi Sc Ni Bi Sc Ni Bi", "substrate_atoms": 50, "positions_from_the_learned_potential_A": [[2.31, 10.37, 6.63], [2.38, 4.96, 6.78], [3.85, 12.05, 7.48], [3.94, 3.3, 7.62], [0.33, 7.64, 7.68], [2.53, 1.57, 8.62], [1.75, 9.35, 8.71], [1.75, 6.02, 8.83], [0.17, 11.0, 9.54], [0.22, 4.33, 9.71], [4.12, 7.92, 11.61], [4.18, 1.18, 11.9], [2.62, 6.2, 12.46], [2.61, 2.86, 12.68], [1.81, 10.65, 12.72], [4.01, 4.59, 13.68], [0.4, 8.92, 13.73], [0.52, 0.13, 13.95], [1.97, 7.25, 14.51], [2.02, 1.86, 14.8], [2.17, 10.26, 16.6], [2.23, 4.88, 16.89], [3.68, 11.99, 17.45], [3.8, 3.2, 17.67], [0.18, 7.53, 17.72], [2.39, 1.47, 18.68], [1.59, 9.26, 18.72], [1.58, 5.93, 18.94], [0.02, 10.94, 19.5], [0.07, 4.2, 19.79], [4.12, 7.92, 21.59], [4.18, 1.18, 21.88], [2.62, 6.2, 22.44], [2.61, 2.86, 22.66], [1.81, 10.65, 22.71], [4.01, 4.59, 23.67], [0.4, 8.92, 23.71], [0.52, 0.13, 23.93], [1.97, 7.25, 24.49], [2.02, 1.86, 24.78], [2.59, 11.0, 26.89], [2.62, 4.7, 26.93], [4.19, 0.53, 27.92], [4.14, 3.09, 27.95], [1.56, 7.83, 28.15], [2.72, 1.78, 29.36], [2.99, 9.66, 28.84], [3.05, 6.04, 28.85], [1.79, 10.93, 30.65], [1.76, 4.89, 30.73], [3.98, 4.81, 54.5], [1.84, 3.29, 54.42], [4.0, 1.79, 54.81], [1.86, 1.88, 52.45], [4.02, 0.37, 52.4], [1.82, 4.91, 52.36], [3.99, 4.9, 50.17], [1.85, 3.39, 50.17], [4.0, 1.86, 50.19], [1.86, 1.87, 47.97], [4.03, 0.36, 47.97], [1.83, 4.89, 47.97], [3.98, 4.9, 45.75], [1.84, 3.39, 45.75], [4.01, 1.86, 45.75], [1.86, 1.87, 43.52], [4.03, 0.36, 43.52], [1.83, 4.89, 43.52], [3.98, 4.9, 41.3], [1.84, 3.39, 41.29], [4.01, 1.86, 41.3], [1.86, 1.87, 39.07], [4.03, 0.36, 39.07], [1.83, 4.89, 39.07], [3.98, 4.9, 36.86], [1.85, 3.39, 36.88], [4.01, 1.85, 36.86], [1.88, 1.87, 34.63], [4.03, 0.36, 34.67], [1.81, 4.9, 34.67], [3.96, 4.97, 32.36], [1.87, 3.36, 32.55], [4.04, 1.86, 32.4], [3.93, 10.87, 54.5], [1.79, 9.35, 54.42], [3.95, 7.85, 54.81], [1.81, 7.94, 52.45], [3.97, 6.43, 52.4], [1.77, 10.97, 52.36], [3.93, 10.96, 50.17], [1.79, 9.45, 50.17], [3.95, 7.92, 50.19], [1.8, 7.93, 47.97], [3.97, 6.42, 47.97], [1.77, 10.95, 47.97], [3.93, 10.96, 45.75], [1.79, 9.45, 45.75], [3.95, 7.92, 45.75], [1.8, 7.93, 43.52], [3.97, 6.42, 43.52], [1.77, 10.95, 43.52], [3.93, 10.96, 41.3], [1.79, 9.45, 41.29], [3.95, 7.92, 41.3], [1.8, 7.93, 39.07], [3.97, 6.42, 39.07], [1.77, 10.95, 39.07], [3.93, 10.96, 36.86], [1.79, 9.45, 36.87], [3.95, 7.91, 36.84], [1.79, 7.94, 34.58], [3.96, 6.43, 34.63], [1.77, 10.96, 34.66], [3.91, 10.99, 32.36], [1.77, 9.47, 32.5], [3.93, 7.94, 32.35]], "relaxed_positions_A": [[2.31, 10.37, 6.63], [2.38, 4.96, 6.78], [3.85, 12.05, 7.48], [3.94, 3.3, 7.62], [0.33, 7.64, 7.68], [2.53, 1.57, 8.62], [1.75, 9.35, 8.71], [1.75, 6.02, 8.83], [0.17, 11.0, 9.54], [0.22, 4.33, 9.71], [4.12, 7.92, 11.61], [4.18, 1.18, 11.9], [2.62, 6.2, 12.46], [2.61, 2.86, 12.68], [1.81, 10.65, 12.72], [4.01, 4.59, 13.68], [0.4, 8.92, 13.73], [0.52, 0.13, 13.95], [1.97, 7.25, 14.51], [2.02, 1.86, 14.8], [2.17, 10.26, 16.6], [2.23, 4.88, 16.89], [3.68, 11.99, 17.45], [3.8, 3.2, 17.67], [0.18, 7.53, 17.72], [2.39, 1.47, 18.68], [1.59, 9.26, 18.72], [1.58, 5.93, 18.94], [0.02, 10.94, 19.5], [0.07, 4.2, 19.79], [4.12, 7.92, 21.59], [4.18, 1.18, 21.88], [2.62, 6.2, 22.44], [2.61, 2.86, 22.66], [1.81, 10.65, 22.71], [4.01, 4.59, 23.67], [0.4, 8.92, 23.71], [0.52, 0.13, 23.93], [1.97, 7.25, 24.49], [2.02, 1.86, 24.78], [2.48, 11.06, 26.82], [2.49, 4.66, 26.88], [4.11, 0.56, 27.96], [4.08, 3.16, 28.01], [1.49, 7.86, 28.13], [2.65, 1.8, 29.39], [2.93, 9.7, 28.77], [2.98, 6.04, 28.76], [1.79, 10.93, 30.66], [1.81, 5.01, 30.81], [3.99, 4.76, 54.51], [1.85, 3.25, 54.44], [4.01, 1.75, 54.82], [1.87, 1.84, 52.46], [4.03, 0.33, 52.42], [1.83, 4.87, 52.38], [3.99, 4.86, 50.19], [1.85, 3.35, 50.18], [4.01, 1.82, 50.2], [1.87, 1.83, 47.98], [4.03, 0.32, 47.98], [1.83, 4.85, 47.98], [3.99, 4.86, 45.76], [1.85, 3.35, 45.76], [4.01, 1.82, 45.76], [1.87, 1.83, 43.53], [4.03, 0.32, 43.53], [1.83, 4.85, 43.53], [3.99, 4.86, 41.31], [1.85, 3.35, 41.31], [4.01, 1.82, 41.31], [1.87, 1.83, 39.08], [4.03, 0.32, 39.08], [1.83, 4.85, 39.08], [3.99, 4.86, 36.86], [1.86, 3.36, 36.88], [4.02, 1.82, 36.87], [1.89, 1.83, 34.64], [4.04, 0.31, 34.66], [1.82, 4.86, 34.67], [3.98, 4.95, 32.37], [1.88, 3.33, 32.53], [4.04, 1.87, 32.45], [3.93, 10.83, 54.51], [1.79, 9.31, 54.44], [3.95, 7.81, 54.82], [1.81, 7.9, 52.46], [3.98, 6.39, 52.42], [1.78, 10.93, 52.38], [3.94, 10.92, 50.19], [1.8, 9.41, 50.18], [3.96, 7.88, 50.2], [1.81, 7.89, 47.98], [3.98, 6.38, 47.98], [1.78, 10.91, 47.98], [3.94, 10.92, 45.76], [1.8, 9.41, 45.76], [3.96, 7.88, 45.76], [1.81, 7.89, 43.53], [3.98, 6.38, 43.53], [1.78, 10.91, 43.53], [3.94, 10.92, 41.31], [1.8, 9.41, 41.31], [3.96, 7.88, 41.31], [1.81, 7.89, 39.08], [3.98, 6.38, 39.08], [1.78, 10.91, 39.08], [3.94, 10.92, 36.86], [1.8, 9.41, 36.88], [3.96, 7.88, 36.85], [1.8, 7.9, 34.6], [3.97, 6.39, 34.62], [1.78, 10.92, 34.67], [3.93, 10.98, 32.34], [1.79, 9.44, 32.48], [3.95, 7.95, 32.37]], "largest_force_eV_per_A": 0.049}, "notes_on_the_results": {"warnings": ["The joined cell has next to no gap in r²SCAN, so the offsets depend on how the states there are filled.", "The joined cell has rearranged, moving an atom of Se in As₂Se₃ by 2.2 Å, and another search could end elsewhere.", "The crystals have begun to react or mix, and the values include that. These atoms have lost at least half of their shortest bonds to their own crystal, and are bonded to the other: 2 Se of As₂Se₃ (from As to Ni)."]}, "run_times": ["structure search with the learned potential PET-MAD and D3 (116 atoms): 202 s on 16 vCPUs (AMD EPYC).", "r²SCAN+rVV10 potentials and edges of a bulk crystal in our DFT code, 2 runs (3 to 20 atoms): 7 to 10 s each on 16 vCPUs (AMD EPYC).", "HSE06 band edges of a bulk crystal in our DFT code, 2 runs (3 to 20 atoms): 7 to 35 s each on 16 vCPUs (AMD EPYC).", "r²SCAN+rVV10 relaxation of a slab in our DFT code, 3 runs (50 to 116 atoms): 92 to 854 s each on 16 vCPUs (AMD EPYC, Intel Xeon).", "r²SCAN+rVV10 single point of a slab in our DFT code, 3 runs (50 to 116 atoms): 38 to 429 s each on 16 vCPUs (AMD EPYC, Intel Xeon)."]}